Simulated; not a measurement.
{"material": "Fm-3m SrF₂(110) on P-43m Cu₃TaTe₄(110)", "family": "junctions of semiconductors and insulators", "design": {"substrate": "Cu3TaTe4", "film": "SrF2", "fit": 1}, "method": "One abrupt interface between two stoichiometric slabs in vacuum, at 0 K, with the film strained to the substrate. Indices are on the axes of each space group's standard setting. Each crystal was relaxed beforehand in r²SCAN+rVV10 in VASP. The learned potential PET-MAD ranked its faces and endings, and with D3 chose the arrangement, and but for magnetic metals and some other magnets set the film's thinning and inner displacements and each slab's far face, which DFT holds as they are. r²SCAN+rVV10 in our DFT code (PAW, 480 eV, dipole correction) relaxed up to 6 Å on each side of the interface, and the same atoms of each slab alone, for up to three pairs of endings. The values are those of the pair with the highest work of separation less the cost of its two cuts, which is the potential's less what the bare slabs gain in DFT. Band edges are those of the unstrained bulk crystals in HSE06, plus any spin–orbit shift from r²SCAN in VASP, lined up by the atoms' potentials in each slab's middle, and followed to the interface along any field there.", "check_against_measurements": {"summary": "The valence offsets were compared with published measurements on 103 pairs, whatever face was measured, and the conduction offsets on 40, many of them derived from measured gaps. They were 0.91 and 0.93 eV off (root mean square). Half of the valence offsets were within 0.38 eV, but 19 missed by over 1 eV, and the worst by 3.9 eV. Sorted afterwards, those with a face that is said to be made neutral by a partly filled plane, or with a warning of a field, did no better than predicting no change, and those with a gap of over 6 eV were about 1.2 eV off. The work and the dipole are unchecked. About a fifth of the library was added after this comparison: most of its magnets, ordered alloys and semimetals, every crystal of over 24 atoms, and those with Pr, Nd or a noble gas.", "properties": {"valence offset": {"bar": "missed, with a mean error in a change of 0.92 eV, against a bar of 0.35 and 1.76 for predicting no change", "least_change_taken_as_resolved": "0.95 eV"}, "conduction offset": {"bar": "missed, with a mean error in a change of 0.70 eV, against a bar of 0.35 and 1.42 for predicting no change", "least_change_taken_as_resolved": "0.95 eV"}}}, "known_limit": "Our DFT code often warns that a k-mesh, which is shifted off Γ, lacks the crystal's symmetry. For 107 bulk crystals with that warning, the HSE06 gaps were within 0.1 eV of VASP's. Its effect on the slabs is untested.", "warnings": ["Nothing tests how far the two crystals would react in time, or whether this interface could be grown. Other faces, endings or oxygen contents can give very different values."], "caution": "Some of these results are doubtful; see the notes after them.", "substrate": {"formula": "Cu3TaTe4", "space_group": "P-43m", "lattice_lengths_A": [5.907, 5.907, 5.907], "face": "(110)", "cells_in_the_ending": 1, "outer_planes_before_relaxing": "CuTe, CuTaTe₂ at 2.2 Å (the cut goes through a plane of Cu₂Te₂, and leaves it partly filled, with CuTe)", "on_the_relaxed_bare_face": "each element's outermost atom lies at a depth of 0.0 Å for Te, 0.5 Å for Cu and 2.2 Å for Ta", "hse06_gap_eV": 1.63, "r2scan_rvv10_gap_without_spin_orbit_coupling_eV": 1.26, "spin_orbit_coupling_included": true, "bare_ionisation_energy_eV": 4.85, "bare_electron_affinity_eV": 3.21}, "film": {"formula": "SrF2", "space_group": "Fm-3m", "lattice_lengths_A": [5.774, 5.774, 5.774], "face": "(110)", "cells_in_the_ending": 1, "outer_planes_before_relaxing": "SrF₂, SrF₂ at 2.0 Å", "on_the_relaxed_bare_face": "each element's outermost atom lies at a depth of 0.0 Å for F and 0.1 Å for Sr", "note": "The lattice lengths are the unstrained crystal's, and the bare levels the strained film's.", "hse06_gap_eV": 9.07, "r2scan_rvv10_gap_without_spin_orbit_coupling_eV": 7.5, "spin_orbit_coupling_included": true, "bare_ionisation_energy_eV": 8.6, "bare_electron_affinity_eV": -0.47}, "fit": "2 cells of SrF₂(110) on 1 of Cu₃TaTe₄(110), with [001] along [001], in 49.4 Å² and 102 atoms; the film is strained by +2.3% and +2.3% in the plane and −2.0% along its normal", "values": {"valence_offset_eV": -4.58, "conduction_offset_eV": 2.86, "work_of_separation_J_per_m2": 0.53, "shortest_distance_across_A": 1.91, "interface_dipole_eV": -0.82, "alignment": "straddling (type I), with the lower conduction edge in Cu₃TaTe₄ and the higher valence edge in Cu₃TaTe₄"}, "standard_errors": {}, "definitions": {"valence_offset_eV": "The film's valence edge less the substrate's.", "conduction_offset_eV": "The film's conduction edge less the substrate's.", "work_of_separation_J_per_m2": "The energy to part the interface into two relaxed slabs, with the film still strained.", "shortest_distance_across_A": "The shortest distance between an atom of the substrate and one of the film.", "interface_dipole_eV": "How far joining raises the film's levels against the substrate's, from where a common vacuum level puts them."}, "search": ["the learned potential PET-MAD, with D3's dispersion, relaxed 32 placings, and has a work of separation of 0.52 J/m² for this one", "Cu₃TaTe₄ ends, before relaxing and in one cell of its face, in CuTe, CuTaTe₂ at 2.2 Å (the cut goes through a plane of Cu₂Te₂, and leaves it partly filled, with CuTe)", "SrF₂ ends, before relaxing and in one cell of its face, in SrF₂, SrF₂ at 2.0 Å"], "other_endings": [], "bonding": "shortest distance across 1.91 Å (F–Cu, the film's atom first); contacts within 1.17 times their covalent radii and 0.7 Å of both atoms' shortest: F–Cu 2.0 per nm² at 1.91 Å, Sr–Te 4.1 per nm² at 3.44–3.64 Å", "structure": {"cell_A": [[5.907, 0.0, 0.0], [0.0, 8.354, 0.0], [0.0, 0.0, 56.0]], "symbols": "Te Cu Cu Ta Te Te Te Cu Cu Te Cu Ta Te Te Te Cu Cu Te Cu Ta Te Te Te Cu Cu Te Cu Ta Te Te Te Cu Cu Te Cu Ta Te Te Te Cu Cu Te Cu Ta Te Te Cu Te Sr F F Sr F F Sr F F Sr F F Sr F F Sr F F Sr F F Sr F F Sr F F Sr F F Sr F F Sr F F Sr F F Sr F F Sr F F Sr F F Sr F F Sr F F", "substrate_atoms": 48, "positions_from_the_learned_potential_A": [[4.51, 0.06, 6.51], [3.14, 2.04, 7.04], [0.01, 8.35, 8.7], [2.96, 8.34, 8.7], [1.38, 2.21, 8.78], [1.46, 6.2, 8.64], [4.48, 4.18, 10.72], [2.92, 6.25, 10.78], [2.98, 2.08, 10.82], [4.49, 8.33, 10.87], [0.0, 4.18, 12.88], [2.95, 4.18, 12.88], [1.42, 6.34, 12.88], [1.42, 2.01, 12.88], [4.48, 0.0, 14.9], [2.95, 2.09, 14.97], [2.95, 6.27, 14.97], [4.48, 4.18, 15.05], [0.0, 0.0, 17.06], [2.95, 0.0, 17.06], [1.42, 2.16, 17.06], [1.42, 6.19, 17.06], [4.48, 4.18, 19.08], [2.95, 6.27, 19.15], [2.95, 2.09, 19.15], [4.48, 0.0, 19.22], [0.0, 4.18, 21.24], [2.95, 4.18, 21.24], [1.42, 6.34, 21.24], [1.42, 2.01, 21.24], [4.48, 0.0, 23.25], [2.95, 2.09, 23.33], [2.95, 6.27, 23.33], [4.48, 4.18, 23.4], [0.0, 0.0, 25.42], [2.95, 0.0, 25.42], [1.42, 2.16, 25.42], [1.42, 6.19, 25.42], [4.48, 4.2, 27.39], [2.94, 6.29, 27.52], [2.95, 2.09, 27.49], [4.48, 0.01, 27.58], [0.03, 4.18, 29.53], [2.96, 4.14, 29.55], [1.46, 6.37, 29.69], [1.44, 2.01, 29.59], [3.13, 5.97, 31.53], [4.5, 3.88, 31.65], [1.52, 8.29, 49.36], [2.87, 2.02, 49.49], [0.17, 2.02, 49.49], [4.47, 2.03, 47.6], [0.01, 8.29, 47.5], [3.02, 8.29, 47.5], [1.52, 8.29, 45.5], [2.98, 2.03, 45.54], [0.06, 2.03, 45.54], [4.47, 2.03, 43.53], [0.02, 8.29, 43.53], [3.01, 8.29, 43.53], [1.52, 8.29, 41.53], [2.97, 2.03, 41.53], [0.06, 2.03, 41.53], [4.47, 2.03, 39.53], [0.02, 8.29, 39.52], [3.01, 8.29, 39.53], [1.51, 8.28, 37.56], [2.96, 2.06, 37.5], [0.06, 2.02, 37.52], [4.44, 1.98, 35.5], [5.91, 8.29, 35.58], [2.99, 8.23, 35.58], [1.5, 8.32, 33.66], [2.83, 1.96, 33.68], [0.07, 1.9, 33.58], [1.52, 4.11, 49.36], [2.87, 6.2, 49.49], [0.17, 6.2, 49.49], [4.47, 6.2, 47.6], [0.01, 4.11, 47.5], [3.02, 4.11, 47.5], [1.52, 4.12, 45.5], [2.98, 6.2, 45.54], [0.06, 6.2, 45.54], [4.47, 6.2, 43.53], [0.02, 4.12, 43.53], [3.01, 4.12, 43.53], [1.52, 4.12, 41.53], [2.97, 6.21, 41.53], [0.06, 6.2, 41.53], [4.47, 6.2, 39.53], [0.02, 4.12, 39.52], [3.01, 4.12, 39.53], [1.52, 4.13, 37.53], [3.0, 6.18, 37.51], [0.06, 6.19, 37.5], [4.53, 6.22, 35.45], [5.87, 4.05, 35.55], [2.97, 4.24, 35.41], [1.4, 3.89, 33.62], [3.39, 6.85, 33.19], [0.5, 6.14, 33.73]], "relaxed_positions_A": [[4.51, 0.06, 6.51], [3.14, 2.04, 7.04], [0.01, 8.35, 8.7], [2.96, 8.34, 8.7], [1.38, 2.21, 8.78], [1.46, 6.2, 8.64], [4.48, 4.18, 10.72], [2.92, 6.25, 10.78], [2.98, 2.08, 10.82], [4.49, 8.33, 10.87], [0.0, 4.18, 12.88], [2.95, 4.18, 12.88], [1.42, 6.34, 12.88], [1.42, 2.01, 12.88], [4.48, 0.0, 14.9], [2.95, 2.09, 14.97], [2.95, 6.27, 14.97], [4.48, 4.18, 15.05], [0.0, 0.0, 17.06], [2.95, 0.0, 17.06], [1.42, 2.16, 17.06], [1.42, 6.19, 17.06], [4.48, 4.18, 19.08], [2.95, 6.27, 19.15], [2.95, 2.09, 19.15], [4.48, 0.0, 19.22], [0.0, 4.18, 21.24], [2.95, 4.18, 21.24], [1.42, 6.34, 21.24], [1.42, 2.01, 21.24], [4.48, 0.0, 23.25], [2.95, 2.09, 23.33], [2.95, 6.27, 23.33], [4.48, 4.18, 23.4], [0.0, 0.0, 25.42], [2.95, 0.0, 25.42], [1.42, 2.16, 25.42], [1.42, 6.19, 25.42], [4.48, 4.19, 27.38], [2.94, 6.28, 27.53], [2.95, 2.08, 27.5], [4.49, 0.0, 27.58], [0.04, 4.18, 29.52], [2.94, 4.15, 29.54], [1.45, 6.38, 29.68], [1.43, 2.0, 29.6], [3.15, 5.98, 31.5], [4.48, 3.88, 31.64], [1.51, 8.28, 49.32], [2.86, 2.02, 49.45], [0.16, 2.02, 49.45], [4.47, 2.02, 47.56], [0.01, 8.29, 47.46], [3.02, 8.28, 47.46], [1.51, 8.29, 45.46], [2.98, 2.02, 45.5], [0.06, 2.02, 45.5], [4.47, 2.02, 43.48], [0.01, 8.29, 43.48], [3.01, 8.29, 43.48], [1.51, 8.29, 41.48], [2.97, 2.02, 41.48], [0.06, 2.02, 41.48], [4.47, 2.02, 39.48], [0.01, 8.29, 39.48], [3.01, 8.29, 39.48], [1.51, 8.28, 37.51], [2.96, 2.05, 37.47], [0.06, 2.02, 37.5], [4.43, 1.99, 35.47], [5.9, 8.29, 35.54], [2.98, 8.23, 35.55], [1.49, 8.33, 33.61], [2.82, 1.97, 33.68], [0.08, 1.92, 33.58], [1.51, 4.11, 49.32], [2.86, 6.19, 49.45], [0.16, 6.19, 49.45], [4.47, 6.2, 47.56], [0.01, 4.11, 47.46], [3.02, 4.11, 47.46], [1.51, 4.11, 45.46], [2.98, 6.2, 45.5], [0.06, 6.2, 45.5], [4.47, 6.2, 43.48], [0.01, 4.11, 43.48], [3.01, 4.11, 43.48], [1.51, 4.11, 41.48], [2.97, 6.2, 41.48], [0.06, 6.2, 41.48], [4.47, 6.2, 39.48], [0.01, 4.11, 39.48], [3.01, 4.11, 39.48], [1.51, 4.12, 37.49], [3.0, 6.18, 37.48], [0.06, 6.19, 37.47], [4.52, 6.22, 35.42], [5.87, 4.05, 35.53], [2.97, 4.23, 35.4], [1.41, 3.9, 33.59], [3.38, 6.85, 33.18], [0.5, 6.14, 33.74]], "largest_force_eV_per_A": 0.06}, "notes_on_the_results": {"warnings": ["Cu₃TaTe₄'s bare levels, and so the dipole, are those of its partly filled plane, and may be far from a real surface's. So may the line-up, where the crystals hardly bond."]}, "run_times": ["structure search with the learned potential PET-MAD and D3 (102 atoms): 206 s on 16 vCPUs (AMD EPYC).", "r²SCAN+rVV10 potentials and edges of a bulk crystal in our DFT code, 2 runs (3 to 8 atoms): 8 s each on 16 vCPUs (AMD EPYC, Intel Xeon).", "HSE06 band edges of a bulk crystal in our DFT code, 2 runs (3 to 8 atoms): 9 to 18 s each on 16 vCPUs (AMD EPYC, Intel Xeon).", "r²SCAN+rVV10 relaxation of a slab in our DFT code, 3 runs (48 to 102 atoms): 24 to 378 s each on 16 vCPUs (AMD EPYC, Intel Xeon).", "r²SCAN+rVV10 single point of a slab in our DFT code, 3 runs (48 to 102 atoms): 34 to 165 s each on 16 vCPUs (AMD EPYC)."]}